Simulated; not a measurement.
{"formula": "SrBiO(AsO4)", "space_group": "P-1", "property": "orbital make-up of the electronic states", "method": {"name": "r²SCAN, with Löwdin's projections of the states", "program": "our DFT code", "known_error": "In our tests on 61 crystals, our DFT code and VASP agreed within 0.05 eV on a centre and 1 point on a share nine times in ten, but another choice of orbitals often changes a share by 10 to 60% of itself, and typically moves a centre by 0.1 eV, or by 0.3 for an early metal's d and 0.7 for a metal's p."}, "notes": ["Our DFT code projects the states on free atoms' orbitals, made orthogonal by Löwdin's method, and our own script averages over energy, so counts and shares are approximate.", "A shell's centre is the mean energy of the middle 80% of its filled states, over all its element's atoms, and its marks are the means around their 10% and 90% points. Its count includes its share of the bonds, so a formally empty shell has one too.", "What a shell has below the lowest energy that is counted, as in the 2s bands of N, O and F, is left out, so its count can be short.", "Energies are from the valence-band top, and states are counted down to −12 eV, or −17 for Bi 6s and As 4s. A shell may have gaps between its marks, so its centre is a mean and needn't be a level. Weight in a distant band can pull a mark far out, and the centre too.", "The shares of the highest filled and the lowest empty state are means over any states that are degenerate with them. Those within 0.3 eV can differ, since a flatter band nearby can outweigh that state.", "The rest of the states lies in shells that aren't named, such as most elements' outer s, or in no orbital, as between the atoms. Most metals' empty p shells aren't projected on, so their neighbours' counts and shares take in part of that weight.", "The empty d shell of Sr is projected on for the shares, and not for the counts.", "The d shell of Sr is wide enough to take in part of the neighbours' states, so its weight in the filled states can be too high.", "These states are calculated without spin–orbit coupling, which would split Bi 6p.", "The remaining notes are on the crystal's structure and ground state.", "With spin–orbit coupling a gap in r²SCAN is usually too narrow, so it needn't be nearer the real one than the gap without."], "values": {"filled_shells": {"Bi 6s": {"electrons_per_atom": 1.7, "centre_eV": -7.88, "lower_mark_eV": -10.1, "upper_mark_eV": -0.8}, "Bi 6p": {"electrons_per_atom": 1.4, "centre_eV": -3.23, "lower_mark_eV": -6.0, "upper_mark_eV": -0.8}, "As 4s": {"electrons_per_atom": 0.5, "centre_eV": -8.34, "lower_mark_eV": -9.7, "upper_mark_eV": -7.2}, "As 4p": {"electrons_per_atom": 1.2, "centre_eV": -4.78, "lower_mark_eV": -5.4, "upper_mark_eV": -3.2}, "O 2p": {"electrons_per_atom": 5.0, "centre_eV": -2.38, "lower_mark_eV": -5.7, "upper_mark_eV": -0.9}}, "shares_within_0.3_eV_of_the_valence_band_top_percent": {"O 2p": 70, "Bi 6s": 16, "Bi 6p": 10, "Sr 4d": 1, "the rest": 2}, "shares_within_0.3_eV_of_the_conduction_band_bottom_percent": {"Bi 6p": 49, "O 2p": 15, "As 4s": 9, "Sr 4d": 4, "As 4p": 1, "the rest": 22}, "shares_of_the_highest_filled_state_percent": {"O 2p": 66, "Bi 6s": 18, "Bi 6p": 13, "Sr 4d": 1, "the rest": 2}, "shares_of_the_lowest_empty_state_percent": {"Bi 6p": 50, "O 2p": 11, "As 4s": 8, "Sr 4d": 6, "As 4p": 1, "the rest": 24}}, "structure": {"cell": {"a": 5.859, "b": 7.063, "c": 7.11, "alpha": 105.67, "beta": 110.55, "gamma": 100.45}, "sites": [["Sr", "2i", 0.1816, 0.115, 0.3287], ["Bi", "2i", 0.4087, 0.7448, 0.9646], ["As", "2i", 0.1802, 0.656, 0.3672], ["O", "2i", 0.0433, 0.226, 0.6315], ["O", "2i", 0.0533, 0.4061, 0.2003], ["O", "2i", 0.2602, 0.9941, 0.969], ["O", "2i", 0.3716, 0.6666, 0.6154], ["O", "2i", 0.3885, 0.8006, 0.3034]], "relaxed_in": "r²SCAN", "starting_structure": "a guess, made by putting other elements into another crystal's structure, and relaxing or resizing it with learned potentials"}, "ground_state": {"method": "r²SCAN", "program": "our DFT code", "energy_above_hull_meV_per_atom": 0, "magnetic_order": "none"}, "notes_on_the_results": {"notes": ["The remaining notes are on the crystal's structure and ground state.", "Without spin–orbit coupling, a wide gap in r²SCAN of an oxide of Bi is typically within about 10% of the measured edge of absorption."]}, "run_times": {"this_property": ["Our DFT code, r²SCAN single point with density of states, 2 runs (16 atoms, 80 k-points, 891-point k-mesh for the density of states): 47 to 57 s each on 16 vCPUs (AMD EPYC).", "Of these, the runs added for the analysis of the shells (methods run: r²SCAN) used 13 vCPU-minutes.", "Of these, the runs added for the analysis of the band edges (methods run: r²SCAN) used 15 vCPU-minutes.", "A calculation may also rest on runs that weren't added for it."]}}